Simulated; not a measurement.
{"film": "amorphous In–Ga oxide (In:Ga = 2:1)", "defect": "an oxygen vacancy", "series": "Oxygen vacancies in amorphous In–Ga oxide (In:Ga = 2:1), from site to site", "method": "Plane-wave PAW DFT in our DFT code, at the one k-point (¼, ¼, ¼) and at the film's own fixed lattice. r²SCAN found the structures, with the middle of a smooth cutoff at 330 eV in the searches and then at 540 eV. HSE06, DD-PBE0 and HISS are single points at those structures, at 510 eV. DD-PBE0 has 1/ε∞ = 0.259 of exact exchange, by the film's calculated ε∞, and HISS is a double range-separated hybrid. An even number of electrons was relaxed without spin, and then tested for a lower magnetic state in r²SCAN, but in the hybrids only at saddles with a narrow gap. \"HSE06, relaxed\" is no single point, but has each structure converged again in HSE06. At each charge DFT relaxed starting structures about the site, and for a full shell that stayed there a learned potential proposed more. The lowest form at the site was taken, which needn't be the lowest in the cell. Where hops were searched, it then settled, step by step, into any lower minimum that it reaches with its electrons kept, either over less than 0.2 eV or, if that minimum is no hop away, by a way no higher than its lowest hop. Values are for the settled form unless they say otherwise. A vacancy lies at that O site of the perfect film which is left over when all O are matched to those by the least movement, so it can move while trapped electrons stay on some of the same metals. An ionised one often settles at another site, and its main level then includes that move. Annealing, which wasn't done, would let an ionised one find lower sites and the glass close up further about it, and so raise its levels. A hop moves an O or H by over 1.5 Å to another site, or changes what an H is bonded to. It keeps any trapped electrons at every minimum and saddle on its way, and in r²SCAN has a barrier back of at least 0.15 eV. Its barrier is r²SCAN's highest saddle over the start, with no zero-point energy or correction for images. Where it has several, those within 0.1 eV of that one were tested too, and some lower ones, as where its prefactor is large. Its rate adds the waiting time over any of them that lengthens the wait by a quarter or more in some method. An untested one may still be the slowest. A rate is along that one way, and counts no time in any minimum but the start. A hop's end may fall further. A single hop may be undone, so these aren't the activation energies of diffusion. Climbing-image nudged elastic bands (NEBs) ran towards the likeliest neighbouring minima. A saddle was sought at each hump, and any that converged was relaxed down both sides, until saddles, or NEBs with no hump, joined the two ends, or a few rounds had run. The lowest hops found are given, with each sort of end in turn. Rates are from harmonic transition-state theory with quantum modes and no thermal expansion, times Skodje and Truhlar's tunnelling factor for a parabolic barrier. A prefactor is one saddle's rate divided by exp(−barrier/kT), so it includes the zero-point energy, which the barrier leaves out. Every method's rate has r²SCAN's prefactor, in which any other mode within 15 cm⁻¹ of zero counts as 15. The modes are the whole cell's, at the lower cutoff. Structures and charges are r²SCAN's. In, Ga and Zn count as bonded to O within 2.65, 2.35 and 2.5 Å, and to H within 2.45, 2.2 and 2.25. A bond to O is broken or made if it passes that by 0.15 Å on both sides. Coordinates are in Å from the O, the vacant site, the H or the middle of two H.", "film's_making": "The film is modelled by 8 cubic, periodic and stoichiometric cells of 180 atoms, with no surface and no hydrogen of their own. A learned potential cooled each from a melt, at 10 K/ps from 1,900 to 700 K, at no pressure. r²SCAN relaxed the cells to zero pressure, though a cube keeps a shear stress of about 1 GPa, and aged them: it put a vacancy (neutral, and +2) or a proton at each O, or a hydride beside each metal atom, relaxed, undid that and relaxed again, and kept any form that was over 0.04 eV lower with no O–O or metal–metal bond. A wider search can still find lower ones. A sputtered or ALD film isn't made so, and its structure may differ.", "known_errors": "At 34 sites r²SCAN's search was repeated with twice the effort and another seed. Of their 50 lowest barriers, 37 stayed within 0.05 eV. The rest moved by a median of 24%, and three several-fold, mostly as the defect began in another form. At the full cutoff and with opposite finite differences, 12 hops' r²SCAN prefactors moved by 0.08 of a decade (root mean square; 20%), but the harmonic approximation itself wasn't tested. Converged again in cells eight times as large, in r²SCAN at the lower cutoff, 61 barriers moved by 0.10 eV (root mean square; 12% of their mean), and most where the defect rearranges the film widely. Nine more had saddles whose filled level lay over r²SCAN's conduction edge or within 0.3 eV of it, and at least four of those ionised. Even with their electrons kept at the defect, the nine fell by 25% on average (17% in HSE06 at those structures), and two by over 75%. At the same structures, 31 r²SCAN barriers differed in VASP by 0.05 eV (root mean square; 6%). Against the RPA at the same structures, 36 barriers of defects with H were on average 12% lower in r²SCAN, and 7 to 8% in HSE06 and DD-PBE0, while HISS's scattered by 12%. For 24 of bare vacancies, the root mean square difference was 5% in HSE06 and DD-PBE0, 10% in r²SCAN and 14% in HISS. ", "lab_check": "We found no measured barrier or rate that is known to be this defect's, so these values are unchecked. Models of films' anneals and transistors' drift that were built on like calculations have missed their tests against measurements.", "cell": {"atoms": "In48 Ga24 O108", "side_Å": 13.15, "film's_density_g/cm³": 6.44}, "site": "cell 2, site 149 (In4), an O that was chosen at random, apart from its cell's others", "charges": [{"charge": "+2", "start": {"vacant_O_site_in_the_perfect_film,_which_isn't_the_chosen_one": {"its_metals_(and_how_many_O_each_has)": "Ga at 1.96 Å (6 O), In at 2.06 Å (5 O), In at 2.13 Å (5 O), In at 2.42 Å (7 O)", "Bader_charge_e": -1.29, "electron's_potential_energy_over_the_mean_at_O_eV": 0.07}}, "search": "21 relaxations at neighbouring places, 47 NEBs and 58 saddles", "hops": [{"hop": "the vacancy moves", "saddles_on_the_way": 2, "film's_change": {"furthest_move": "O by 2.28 Å", "move_over_0.5_Å": "4 O and 3 In", "bonds_broken": "8 In–O and 1 Ga–O", "bonds_made": "7 In–O"}, "saddle": {"its_unstable_mode_moves_most": "O", "moving_O's_metals": "Ga at 1.85 Å (5 O), Ga at 1.93 Å (5 O), In at 2.09 Å (5 O)", "atoms_within_3.5_Å_of_the_moving_O_xyz": "O 0.00 0.00 0.00; Ga 1.51 0.98 -0.42; Ga 0.92 -1.70 0.10; In -1.71 1.13 0.41; O 2.24 -0.70 -0.91; O 0.00 2.61 0.28; O 0.54 -1.94 1.94; O 0.07 -2.87 -0.99; O -2.25 0.14 2.19; O 2.57 1.54 1.02; O -2.08 -2.34 0.83; In 1.14 -0.04 3.04; O -3.36 0.24 -0.52; O -0.69 1.82 -2.84; O 2.01 2.30 -1.65", "imaginary_wavenumber_cm⁻¹": 58}, "end": {"metals_about_the_emptied_site": "In3Ga"}, "end_over_the_start_eV": {"r²SCAN": -0.09, "HSE06": -0.14, "DD-PBE0": -0.14, "HISS": -0.17, "HSE06, relaxed": -0.16}, "barrier_eV": {"r²SCAN": 0.45, "HSE06": 0.57, "DD-PBE0": 0.57, "HISS": 0.7, "HSE06, relaxed": 0.57}, "barrier's_range_across_methods": {"eV": 0.25, "percent_of_their_mean": 44}, "zero-point_change_eV": -0.06, "rates": {"100 °C": {"prefactor_THz": 160.0, "log10_of_the_rate_per_second": {"r²SCAN": 8.1, "HSE06": 6.5, "DD-PBE0": 6.5, "HISS": 4.7, "HSE06, relaxed": 6.5}, "range_in_decades": 3.4}, "250 °C": {"prefactor_THz": 130.0, "log10_of_the_rate_per_second": {"r²SCAN": 9.8, "HSE06": 8.6, "DD-PBE0": 8.6, "HISS": 7.4, "HSE06, relaxed": 8.6}, "range_in_decades": 2.4}, "400 °C": {"prefactor_THz": 120.0, "log10_of_the_rate_per_second": {"r²SCAN": 10.7, "HSE06": 9.8, "DD-PBE0": 9.8, "HISS": 8.8, "HSE06, relaxed": 9.8}, "range_in_decades": 1.9}}}, {"hop": "the vacancy moves", "saddles_on_the_way": 4, "at_the_highest": "a rearrangement on the way", "film's_change": {"furthest_move": "O by 3.54 Å", "move_over_0.5_Å": "2 O and 1 In", "bonds_broken": "3 In–O", "bonds_made": "3 In–O and 1 Ga–O"}, "saddle": {"its_unstable_mode_moves_most": "O", "moving_O's_metals": "Ga at 1.87 Å (4 O), In at 2.11 Å (6 O), In at 2.26 Å (6 O), In at 2.62 Å (6 O)", "atoms_within_3.5_Å_of_the_moving_O_xyz": "O 0.00 0.00 0.00; Ga 1.83 -0.19 -0.30; In -1.97 -0.24 -0.72; In 0.30 -0.16 2.24; O -0.48 1.84 1.72; In 0.15 2.61 -0.09; O 2.13 -0.94 1.35; O 2.20 1.57 0.26; O 1.73 -1.38 -1.69; O -1.53 1.99 -1.23; O -1.07 -1.80 -1.98; O -0.38 -2.86 1.02; In 0.48 -2.98 -0.82; O -1.82 -0.87 2.44; O -2.94 -1.87 0.14", "imaginary_wavenumber_cm⁻¹": 56}, "end": {"metals_about_the_emptied_site": "In4"}, "end_over_the_start_eV": {"r²SCAN": -0.73, "HSE06": -0.59, "DD-PBE0": -0.58, "HISS": -0.42, "HSE06, relaxed": -0.66}, "barrier_eV": {"r²SCAN": 0.49, "HSE06": 0.53, "DD-PBE0": 0.53, "HISS": 0.58, "HSE06, relaxed": 0.54}, "barrier's_range_across_methods": {"eV": 0.09, "percent_of_their_mean": 17}, "zero-point_change_eV": -0.02, "rates": {"100 °C": {"prefactor_THz": 20.0, "log10_of_the_rate_per_second": {"r²SCAN": 6.7, "HSE06": 6.1, "DD-PBE0": 6.1, "HISS": 5.5, "HSE06, relaxed": 6.1}, "range_in_decades": 1.2}, "250 °C": {"prefactor_THz": 19.0, "log10_of_the_rate_per_second": {"r²SCAN": 8.6, "HSE06": 8.1, "DD-PBE0": 8.1, "HISS": 7.7, "HSE06, relaxed": 8.1}, "range_in_decades": 0.9}, "400 °C": {"prefactor_THz": 19.0, "log10_of_the_rate_per_second": {"r²SCAN": 9.6, "HSE06": 9.3, "DD-PBE0": 9.3, "HISS": 8.9, "HSE06, relaxed": 9.3}, "range_in_decades": 0.7}}}, {"hop": "the vacancy moves", "saddles_on_the_way": 3, "at_the_highest": "a rearrangement on the way", "film's_change": {"furthest_move": "O by 2.38 Å", "move_over_0.5_Å": "4 O and 2 In", "bonds_broken": "5 In–O", "bonds_made": "5 In–O"}, "saddle": {"its_unstable_mode_moves_most": "O", "moving_O's_metals": "Ga at 1.83 Å (4 O), In at 2.06 Å (5 O)", "atoms_within_3.5_Å_of_the_moving_O_xyz": "O 0.00 0.00 0.00; Ga -1.68 -0.20 0.68; In 1.64 -1.03 0.70; O -2.51 0.85 -0.66; In -1.08 2.26 -1.49; O 0.91 2.66 -0.78; O -1.98 -1.88 1.32; O 2.85 -0.60 -1.02; O 1.07 -1.15 2.72; O -2.22 0.84 2.14; In 1.41 2.62 1.22; O -1.96 -2.18 -1.36; In -1.16 -1.05 -2.85; In -0.78 -3.16 0.11; O -0.56 0.90 -3.16; O 1.15 -3.09 0.87", "imaginary_wavenumber_cm⁻¹": 70}, "end": {"metals_about_the_emptied_site": "In4"}, "end_over_the_start_eV": {"r²SCAN": 0.21, "HSE06": 0.12, "DD-PBE0": 0.12, "HISS": 0.01, "HSE06, relaxed": 0.1}, "barrier_eV": {"r²SCAN": 0.49, "HSE06": 0.47, "DD-PBE0": 0.48, "HISS": 0.48, "HSE06, relaxed": 0.46}, "barrier's_range_across_methods": {"eV": 0.03, "percent_of_their_mean": 7}, "zero-point_change_eV": -0.01, "rates": {"100 °C": {"prefactor_THz": 16.0, "log10_of_the_rate_per_second": {"r²SCAN": 6.5, "HSE06": 6.8, "DD-PBE0": 6.8, "HISS": 6.7, "HSE06, relaxed": 6.9}, "range_in_decades": 0.4}, "250 °C": {"prefactor_THz": 16.0, "log10_of_the_rate_per_second": {"r²SCAN": 8.4, "HSE06": 8.6, "DD-PBE0": 8.6, "HISS": 8.6, "HSE06, relaxed": 8.8}, "range_in_decades": 0.3}, "400 °C": {"prefactor_THz": 17.0, "log10_of_the_rate_per_second": {"r²SCAN": 9.5, "HSE06": 9.7, "DD-PBE0": 9.7, "HISS": 9.6, "HSE06, relaxed": 9.8}, "range_in_decades": 0.2}}}], "notes": ["It also shifts to and from a neighbouring place, over less than 0.2 eV and with too low a barrier back to count as a hop."]}, {"charge": "0", "start": {"vacant_O_site_in_the_perfect_film": {"its_metals_(and_how_many_O_each_has)": "In at 2.08 Å (6 O), In at 2.14 Å (6 O), In at 2.15 Å (6 O), In at 2.40 Å (7 O)", "Bader_charge_e": -1.29, "electron's_potential_energy_over_the_mean_at_O_eV": 0.27}, "trapped_electrons": {"of_the_highest_filled_level": "In with 5 O has 21% (and gains 0.66 e), In with 5 O has 9% (and gains 0.28 e)", "closest_of_those_metals": "In–In at 3.03 Å, against 3.24 in the perfect film"}}, "search": "13 relaxations at neighbouring places, 8 NEBs and 10 saddles", "ionising": "It can give electrons to the conduction band. In r²SCAN the lowest such way found has its top 0.04 eV over the start. That is only an upper bound, and has no rate, since the band lies well over its true edge at this k-point.", "hops": "None with a converged saddle and its electrons trapped all the way was found within about 3.5 eV, which doesn't show that there is none."}], "note_on_the_runs": "A run of rough relaxations has up to four, with the time of all and the steps of the longest.", "run_times": ["rough r²SCAN relaxations of a search, in our DFT code, 10 runs (179 atoms): 93 to 2,320 s each on 4 vCPUs (AMD EPYC, Intel Xeon).", "rough r²SCAN bands, with their saddles and descents, in our DFT code, 44 runs (179 atoms): 231 to 2,275 s each on 8 vCPUs (AMD EPYC, Intel Xeon).", "rough r²SCAN bands, with their saddles and descents, in our DFT code, 11 runs (179 atoms): 728 to 3,079 s each on 4 vCPUs (AMD EPYC, Intel Xeon).", "r²SCAN saddle search and single point, in our DFT code, 4 runs (179 atoms): 196 to 747 s each on 8 vCPUs (AMD EPYC, Intel Xeon).", "single points in HSE06, DD-PBE0, HISS, with the search for lower states, in our DFT code, 6 runs (179 atoms): 40 to 63 s each on one H100.", "HSE06 saddle search and single point, in our DFT code, 3 runs (179 atoms): 31 to 39 s each on one H100.", "r²SCAN relaxation and single point, in our DFT code, 3 runs (179 atoms): 156 to 452 s each on 8 vCPUs (AMD EPYC, Intel Xeon).", "HSE06 relaxation and single point, in our DFT code, 3 runs (179 atoms): 23 to 28 s each on one H100.", "the whole cell's rough r²SCAN force constants, by finite differences, in our DFT code, 5 runs (179 atoms): 212 to 251 s each on one H100.", "single points in r²SCAN, HSE06, DD-PBE0, HISS, with the search for lower states, in our DFT code, 2 runs (179 atoms): 41 to 44 s each on one H100."]}